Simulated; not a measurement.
{"property": "how strain changes a point defect's energies", "host": "monoclinic HfO2", "formula": "HfO2", "defect": "Al on a site of Hf paired with F on a site of O", "symbol": "Al_Hf–F_O", "method": "Plane-wave PAW DFT, in a supercell of 144 sites with one k-point away from Γ, Gaussian smearing of 0.01 eV and no symmetry, at 0 K and without vibrations, dispersion or spin–orbit coupling. Each charge starts from its own lowest site, structure and spin, which a search of many sites, rebonded shapes and random moves had found in r²SCAN and HSE06, without strain and with an older build. HSE06 relaxed the atoms to 0.005 eV/Å without strain, and to 0.01 at each strain of the series. DD-r²SCAN and r²SCAN each moved the atoms again, without strain. Each method has its own lattice and elastic constants, and its cutoff's middle is 510 eV in HSE06, 570 eV in DD-r²SCAN and 570 eV in r²SCAN. DD-r²SCAN is a dielectric-dependent global hybrid on r²SCAN, whose 22.0% of exact exchange is the inverse of r²SCAN's optical permittivity. Each relaxed cell was searched for lower electronic states. A strained one starts from the unstrained structure and magnetic order, so another form may come lower under strain. Dipoles come from the stress less the perfect supercell's, averaged over the defect's own symmetry.", "known_error": "Against measurements, and as a share of their mean size, HSE06 missed the volumes of 12 dopants in Si, Ge, GaAs and diamond by 20% on average, the pressure shifts of 16 levels in Si, Ge, GaAs and InP by 19%, and the traceless dipoles of 6 defects in Si and diamond by 26%, with every clear sign right. Most of those levels' shifts are largely the band's own. No other host was checked, and so no oxide or nitride.", "definitions": "Strain and stress are positive in tension. The conventional cell's a lies along x and its b in the plane of x and y, and tensors are listed as xx, yy, zz, yz, xz and xy. The elastic dipole is minus the formation energy's slope in the strain, with the atoms' chemical potentials fixed. The relaxation volume is that energy's slope in the pressure, where 1 Å³ is 6.24 meV/GPa. It's the crystal's change of volume at a fixed number of sites. An atom's listed neighbours are only its nearest, and may leave out bonds that are over about a tenth longer. Under biaxial strain the crystal is a film on the named plane with a free face, and under uniaxial stress a bar along the named direction with free sides, both by linear elasticity. The values hold only for the printed form and its copies under the host's symmetry. Any form on an unlike site or along an unlike bond wasn't strained, though it can lie close in energy and have slopes of the other sign.", "notes": ["By the search it can also take the charge +1 and +2, at which it wasn't strained."], "host_crystal": {"space_group": "P2_1/c", "a_b_c_Å": {"HSE06": [5.127, 5.174, 5.302], "DD-r²SCAN": [5.102, 5.164, 5.274], "r²SCAN": [5.113, 5.182, 5.295]}, "β_in_HSE06_degrees": 99.6, "volume_per_atom_Å3": {"HSE06": 11.56, "DD-r²SCAN": 11.42, "r²SCAN": 11.53}, "bulk_modulus_GPa": {"HSE06": 209, "DD-r²SCAN": 202, "r²SCAN": 195}, "elastic_constants_in_HSE06_GPa": {"C11": 358, "C12": 180, "C13": 107, "C15": 45, "C22": 421, "C23": 174, "C25": -9, "C33": 305, "C35": 2, "C44": 97, "C46": -11, "C55": 101, "C66": 141}, "band_gap_eV": {"HSE06": 5.72, "DD-r²SCAN": 6.59, "r²SCAN": 4.59}, "gap_under_pressure_meV_per_GPa": {"HSE06": 0.4, "DD-r²SCAN": 7.8, "r²SCAN": 5.4}}, "states": [{"charge": 0, "net_spin_μB": 0, "structure_in_HSE06": {"point_group_within_0.1_Å": "1", "in_words": "One Al has 5 O at 1.84 to 2.02 Å, and lies 0.47 Å from a site of Hf, which in the perfect crystal has 7 neighbours at a mean 2.15 Å. One F has 2 Hf at 2.16 to 2.24 Å, 1 Al at 2.38 Å and 1 O at 2.57 Å, and lies on a site of O, which in the perfect crystal has 3 neighbours at a mean 2.08 Å.", "nearest_atoms_Å": ["Al -0.59 -0.89 0.51", "F 0.60 0.88 -0.53", "O 1.07 -1.68 0.49", "O -1.63 -2.14 1.43", "O 0.17 0.04 2.00", "O -1.23 -1.88 -1.09", "O -2.05 0.40 1.04", "Hf 2.40 2.05 -0.25", "Hf -0.17 1.61 -2.51", "O 1.57 2.67 -2.09"]}, "Bader_charges_and_volumes_in_HSE06": "Al +2.59 e and 3.6 Å³; F -0.84 e and 12.6 Å³; the perfect host's Hf +2.77 e and 9.8 Å³; the perfect host's O -1.39 e and 12.5 Å³", "elastic_dipole_eV": {"HSE06": [-5.0, -8.6, -1.3, -4.1, 0.8, 0.2], "DD-r²SCAN": [-5.2, -9.9, -1.0, -4.1, 0.8, -0.1], "r²SCAN": [-4.7, -9.3, -0.7, -3.8, 0.9, -0.1]}, "relaxation_volume_Å3": {"HSE06": -2.9, "DD-r²SCAN": -2.7, "r²SCAN": -2.6}, "slopes_of_the_formation_energy": {"meV_per_%_of_biaxial_strain": {"(0 0 1)": {"HSE06": 127, "DD-r²SCAN": 143, "r²SCAN": 135}}, "meV_per_%_of_strain_under_uniaxial_stress": {"[1 0 0]": {"HSE06": 19, "DD-r²SCAN": 15, "r²SCAN": 14}}}}], "agreement_of_the_methods": "Each of the defect's volumes and slopes has 3 methods. Of the 3 that aren't close to zero, they agree on every sign, and their range is a median 12% of the largest size.", "series_in_HSE06": {"hydrostatic_pressure": {"volume_change_%": [-1.5, 0.0, 1.5], "pressure_GPa": [3.05, 0.0, -3.16], "band_gap_eV": [5.732, 5.718, 5.723], "charge_0": {"change_in_formation_energy_meV": [-58, 0, 52], "mean_distance_from_Al_to_its_5_nearest_O_Å": [1.923, 1.924, 1.924], "mean_distance_from_F_to_its_2_nearest_Hf_Å": [2.208, 2.202, 2.195]}}, "biaxial_strain_on_(0 0 1)": {"strain_%": [-2.0, -1.0, 0.0, 1.0, 2.0], "stress_GPa": [-8.91, -4.41, 0.0, 4.24, 8.28], "volume_change_per_unit_strain": 1.08, "band_gap_eV": [5.882, 5.782, 5.718, 5.67, 5.63], "charge_0": {"change_in_formation_energy_meV": [-333, -148, 0, 108, 178], "mean_distance_from_Al_to_its_5_nearest_O_Å": [1.919, 1.921, 1.924, 1.927, 1.932], "mean_distance_from_F_to_its_2_nearest_Hf_Å": [2.26, 2.23, 2.202, 2.181, 2.167]}}, "uniaxial_stress_along_[1 0 0]": {"strain_%": [-1.0, 0.0, 1.0], "stress_GPa": [-2.48, 0.0, 2.59], "volume_change_per_unit_strain": 0.49, "band_gap_eV": [5.737, 5.718, 5.7], "charge_0": {"change_in_formation_energy_meV": [-18, 0, 19], "mean_distance_from_Al_to_its_5_nearest_O_Å": [1.923, 1.924, 1.925], "mean_distance_from_F_to_its_2_nearest_Hf_Å": [2.209, 2.202, 2.195]}}}, "run_times": ["HSE06 relaxation and search for lower states of the perfect supercell, in the DFT code (144 atoms): 42 s on one H200.", "HSE06 relaxation and search for lower states, in the DFT code (144 atoms): 38 s on one H200.", "HSE06 relaxations and searches for lower states under strain of the perfect supercell, in the DFT code, 2 runs (144 atoms): 76 to 92 s each on one H200.", "HSE06 relaxations and searches for lower states under strain of the perfect supercell, in the DFT code (144 atoms): 138 s on one H100.", "HSE06 relaxations and searches for lower states under strain, in the DFT code (144 atoms): 294 s on one H200.", "DD-r²SCAN relaxation and search for lower states of the perfect supercell, in the DFT code (144 atoms): 56 s on one H200.", "DD-r²SCAN relaxation and search for lower states, in the DFT code (144 atoms): 53 s on one H200.", "r²SCAN relaxation and search for lower states of the perfect supercell, in the DFT code (144 atoms): 178 s on 16 vCPUs (AMD EPYC).", "r²SCAN relaxation and search for lower states, in the DFT code (144 atoms): 226 s on 16 vCPUs (AMD EPYC)."]}